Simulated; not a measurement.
{"formula": "Gd2PoS2", "space_group": "P-3m1", "property": "band gap", "method": {"name": "HSE06, without phonons or spin–orbit coupling, but for the values that name the coupling", "program": "dft", "known_error": "We have no test against measurement on compounds of Po or At, and in our tests on 56 of Tl, Pb or Bi, HSE06 without spin–orbit coupling missed the measured gap by 0.5 eV on average, and was usually too wide."}, "notes": ["Whether the gap is direct is judged in the zone of the magnetic cell, which is twice as large as the crystal's primitive cell and folds its bands.", "That is with the moments along c, and is only an estimate, since a magnet's band edges may be other states in the two methods.", "The remaining notes are on the crystal's structure and ground state.", "Nearly all the compounds of Po from which the hull is built are copies of like elements' compounds, so a missing competing phase is likelier than usual.", "r²SCAN+rVV10 can choose the wrong magnetic order, or give one to a crystal that really has none."], "structure": {"cell": {"a": 4.543, "c": 7.745}, "sites": [["Gd", "2d", "1/3", "2/3", 0.2738], ["Po", "1a", 0, 0, 0], ["S", "2d", "1/3", "2/3", 0.6343]], "relaxed_in": "r²SCAN+rVV10", "starting_structure": "a guess, made by putting other elements into another crystal's structure, with its cell estimated from like compounds, by learned potentials and a fit to DFT's volumes"}, "values": {"band_gap_eV": 2.17, "gap_type": "indirect", "least_direct_gap_eV": 2.51, "band_gap_with_spin_orbit_eV": 1.62}, "ground_state": {"method": "r²SCAN+rVV10", "program": "dft", "energy_above_hull_meV_per_atom": 0, "band_gap_eV": 1.67, "band_gap_with_spin_orbit_eV": 1.12, "magnetic_order": "antiferromagnetic"}, "notes_on_the_results": {"notes": ["The gap with spin–orbit coupling is HSE06's, less the 0.55 eV that the coupling takes from the gap in r²SCAN+rVV10 on this structure."]}, "run_times": {"this_property": ["HSE06 single point with band energies (10 atoms, 45 k-points, bands at 10 k-points, spin-polarised): 44 s on 16 vCPUs (AMD EPYC)."]}}